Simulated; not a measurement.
{"material": "Fm-3m Ag(100) on P4₂/nmc ZrO₂(001)", "family": "metals on semiconductors and insulators", "design": {"substrate": "ZrO2 P4_2/nmc", "film": "Ag", "fit": 1}, "method": "One abrupt interface between two stoichiometric slabs in vacuum, at 0 K, with the film strained to the substrate. Indices are on the axes of each space group's standard setting. Each crystal was relaxed beforehand in r²SCAN+rVV10 in VASP. The learned potential PET-MAD ranked its faces and endings, and with D3 chose the arrangement, and but for magnetic metals and some other magnets set the film's thinning and inner displacements and each slab's far face, which DFT holds as they are. r²SCAN+rVV10 in our DFT code (PAW, 480 eV, dipole correction) relaxed up to 6 Å on each side of the interface, and the same atoms of each slab alone, for up to three pairs of endings. The values are those of the pair with the highest work of separation less the cost of its two cuts, which is the potential's less what the bare slabs gain in DFT. Band edges are those of the unstrained bulk crystals in HSE06, plus any spin–orbit shift from r²SCAN in VASP, lined up by the atoms' potentials in each slab's middle, and followed to the interface along any field there.", "check_against_measurements": {"summary": "The barriers were compared with published measurements on 249 pairs, whatever face was measured and with a pair's two barriers related by its measured gap, and were 0.45 eV off for electrons and 0.53 for holes (root mean square), with the largest misses on wide gaps. Their differences between two substrates under one metal beat predicting none, though for electrons only narrowly without the gaps of over 5 eV, but those between two metals on one substrate didn't: they were 0.44 eV off against 0.38, though 70% of those measured at 0.2 eV or more had the right sign. The works were compared with those of 62 pairs, mostly from liquid drops on ceramics or glass and then raised by 28% (the median by which the solid metals' calculated surface energies exceed their liquids' measured surface tensions), and were 0.76 J/m² too high on average, most of all on nitrides, SiC and diamond, and their differences were worse than predicting none (1.04 against 0.54 J/m²). The dipole is unchecked. Where two metals' barriers were calculated to differ by 0.65 eV or more, the measured difference was typically a third of that, so a ranking of metals is the calculation's, and may not hold in real contacts. The 25 electron barriers that were calculated at 0.6 eV or less, with 1.5 eV or more for holes, were 0.5 eV too low on average. About a fifth of the library was added after this comparison: most of its magnets, ordered alloys and semimetals, every crystal of over 24 atoms, and those with Pr, Nd or a noble gas. Eleven electron barriers with those metals, seven of them Cr's, were then 0.77 eV off, or 0.43 without Cr on BN, which was 2.2 eV too low. Three more were stopped unfinished.", "properties": {"electron barrier": {"bar": "missed, with an error in a change of substrate of 0.63 eV, against a bar of 0.40 and 1.31 for predicting no change", "least_change_taken_as_resolved": "0.65 eV"}, "hole barrier": {"bar": "missed, with an error in a change of substrate of 0.80 eV, against a bar of 0.40 and 1.71 for predicting no change", "least_change_taken_as_resolved": "0.8 eV"}}, "failed": {"a barrier's change between two metals on one substrate": "an error of 0.44 eV, against a bar of 0.40 and 0.38 for predicting no change", "work of separation": "an error in a change of 1.04 J/m², against a bar of 0.45 and 0.54 for predicting no change"}}, "known_limit": "Against measurements of liquid metals on crystals with a gap, this method's works of separation did worse than predicting no change. They are those of ideal, clean faces, and can be many times the measured ones, above all on diamond, SiC and nitrides.", "warnings": ["Nothing tests how far the two crystals would react in time, or whether this interface could be grown. Other faces, endings or oxygen contents can give very different values."], "substrate": {"formula": "ZrO2", "space_group": "P4_2/nmc", "lattice_lengths_A": [3.596, 3.596, 5.201], "face": "(001)", "cells_in_the_ending": 1, "outer_planes_before_relaxing": "O, Zr at 1.0 Å, O at 2.1 Å, O at 2.6 Å", "on_the_relaxed_bare_face": "each element's outermost atom lies at a depth of 0.0 Å for O and 0.9 Å for Zr", "hse06_gap_eV": 5.69, "r2scan_rvv10_gap_without_spin_orbit_coupling_eV": 4.58, "spin_orbit_coupling_included": true, "bare_ionisation_energy_eV": 8.9, "bare_electron_affinity_eV": 3.2}, "film": {"formula": "Ag", "space_group": "Fm-3m", "lattice_lengths_A": [4.083, 4.083, 4.083], "face": "(100)", "cells_in_the_ending": 1, "outer_planes_before_relaxing": "Ag, Ag at 2.0 Å", "note": "The lattice lengths are the unstrained crystal's, and the bare levels the strained film's.", "bare_work_function_eV": 4.31}, "fit": "8 cells of Ag(100) on 5 of ZrO₂(001), with [010] along [120], in 64.7 Å² and 153 atoms; the film is strained by −1.5% and −1.5% in the plane and +2.1% along its normal", "values": {"electron_barrier_eV": 0.99, "hole_barrier_eV": 4.7, "work_of_separation_J_per_m2": 0.64, "shortest_distance_across_A": 2.3, "interface_dipole_eV": 0.12}, "standard_errors": {}, "definitions": {"electron_barrier_eV": "The substrate's conduction edge less the Fermi level.", "hole_barrier_eV": "The Fermi level less the substrate's valence edge.", "work_of_separation_J_per_m2": "The energy to part the interface into two relaxed slabs, with the film still strained.", "shortest_distance_across_A": "The shortest distance between an atom of the substrate and one of the film.", "interface_dipole_eV": "How far joining raises the film's levels against the substrate's, from where a common vacuum level puts them."}, "search": ["the learned potential PET-MAD, with D3's dispersion, relaxed 32 placings, and has a work of separation of 0.92 J/m² for this one", "ZrO₂ ends, before relaxing and in one cell of its face, in O, Zr at 1.0 Å, O at 2.1 Å, O at 2.6 Å"], "other_endings": [], "bonding": "shortest distance across 2.30 Å (Ag–O, the film's atom first); contacts within 1.17 times their covalent radii and 0.7 Å of both atoms' shortest: Ag–O 1.5 per nm² at 2.30 Å, Ag–Zr 4.6 per nm² at 3.21–3.60 Å", "structure": {"cell_A": [[3.596, 7.192, 0.0], [-7.192, 3.596, 0.0], [0.0, 0.0, 43.2]], "symbols": "O Zr O O Zr O O Zr O O Zr O O Zr O O Zr O O Zr O O Zr O O Zr O O Zr O O Zr O O Zr O O Zr O O Zr O O Zr O O Zr O O Zr O O Zr O O Zr O O Zr O O Zr O O Zr O O Zr O O Zr O O Zr O O Zr O O Zr O O Zr O O Zr O O Zr O O Zr O O Zr O O Zr O O Zr O O Zr O Ag Ag Ag Ag Ag Ag Ag Ag Ag Ag Ag Ag Ag Ag Ag Ag Ag Ag Ag Ag Ag Ag Ag Ag Ag Ag Ag Ag Ag Ag Ag Ag Ag Ag Ag Ag Ag Ag Ag Ag Ag Ag Ag Ag Ag Ag Ag Ag", "substrate_atoms": 105, "positions_from_the_learned_potential_A": [[-1.82, 3.6, 6.51], [-1.81, 5.4, 7.46], [-3.61, 5.4, 8.4], [-1.81, 3.6, 9.13], [-3.61, 3.6, 10.1], [-3.6, 5.4, 11.1], [-1.8, 3.6, 11.71], [-1.8, 5.39, 12.72], [-3.6, 5.39, 13.76], [-1.8, 3.6, 14.28], [-3.6, 3.6, 15.32], [-3.6, 5.39, 16.36], [-1.8, 3.6, 16.88], [-1.8, 5.39, 17.92], [-3.59, 5.43, 18.97], [-1.81, 3.63, 19.55], [-3.59, 3.6, 20.51], [-3.8, 5.41, 21.53], [-2.02, 3.6, 22.26], [-1.92, 5.41, 23.13], [-3.73, 5.42, 24.1], [-1.82, 7.2, 6.51], [-1.81, 9.0, 7.46], [-3.61, 9.0, 8.4], [-1.81, 7.2, 9.13], [-3.61, 7.19, 10.1], [-3.6, 8.99, 11.1], [-1.8, 7.19, 11.71], [-1.8, 8.99, 12.72], [-3.6, 8.99, 13.76], [-1.8, 7.19, 14.28], [-3.6, 7.19, 15.32], [-3.6, 8.99, 16.36], [-1.8, 7.19, 16.88], [-1.8, 8.99, 17.92], [-3.6, 9.02, 18.98], [-1.81, 7.23, 19.54], [-3.6, 7.21, 20.51], [-3.81, 9.01, 21.55], [-2.02, 7.21, 22.25], [-1.92, 9.0, 23.14], [-3.73, 8.94, 24.14], [-5.41, 3.6, 6.51], [-5.41, 5.4, 7.46], [-0.02, 1.81, 8.4], [-5.41, 3.6, 9.13], [3.58, 7.19, 10.1], [-0.01, 1.8, 11.1], [-5.4, 3.6, 11.71], [-5.39, 5.39, 12.72], [0.0, 1.8, 13.76], [-5.39, 3.6, 14.28], [0.0, 0.0, 15.32], [0.0, 1.8, 16.36], [-5.39, 3.6, 16.88], [-5.39, 5.39, 17.92], [0.0, 1.83, 18.98], [-5.41, 3.63, 19.55], [0.0, 0.01, 20.51], [-0.2, 1.81, 21.55], [-5.63, 3.61, 22.26], [-5.52, 5.41, 23.14], [-0.11, 1.83, 24.16], [1.78, 3.6, 6.51], [1.78, 5.4, 7.46], [-0.02, 5.4, 8.4], [1.78, 3.6, 9.13], [-0.02, 3.6, 10.1], [-0.01, 5.4, 11.1], [1.8, 3.6, 11.71], [1.8, 5.39, 12.72], [0.0, 5.39, 13.76], [-5.39, 7.19, 14.28], [0.0, 3.6, 15.32], [0.0, 5.39, 16.36], [-5.39, 7.19, 16.88], [1.8, 5.39, 17.92], [0.0, 5.43, 18.98], [1.78, 3.63, 19.55], [-0.0, 3.61, 20.51], [-0.21, 5.41, 21.55], [1.57, 3.62, 22.27], [1.67, 5.41, 23.18], [-0.17, 5.41, 24.15], [1.78, 7.2, 6.51], [-1.81, 1.8, 7.46], [-3.61, 1.81, 8.4], [1.78, 7.2, 9.13], [-0.02, 7.19, 10.1], [-0.01, 8.99, 11.1], [1.8, 7.19, 11.71], [-1.8, 1.8, 12.72], [-3.6, 1.8, 13.76], [1.8, 7.19, 14.28], [0.0, 7.19, 15.32], [-3.6, 1.8, 16.36], [1.8, 7.19, 16.88], [-1.8, 1.8, 17.92], [-3.59, 1.83, 18.98], [1.78, 7.23, 19.56], [-0.01, 7.2, 20.52], [-0.2, 9.0, 21.55], [1.56, 7.21, 22.31], [-1.91, 1.82, 23.18], [-3.74, 1.89, 24.14], [-4.57, 3.59, 36.69], [-6.37, 4.49, 34.63], [-4.57, 3.59, 32.54], [-6.37, 4.5, 30.46], [-4.57, 3.61, 28.39], [-6.38, 4.46, 26.33], [-2.77, 7.19, 36.69], [-4.57, 8.09, 34.63], [-2.77, 7.19, 32.54], [-4.57, 8.09, 30.46], [-2.77, 7.18, 28.38], [-4.57, 8.1, 26.32], [-0.08, 8.09, 36.69], [-1.87, 8.98, 34.63], [-0.07, 8.09, 32.54], [-1.87, 8.99, 30.47], [-0.07, 8.08, 28.4], [-1.87, 8.99, 26.4], [-0.97, 1.79, 36.69], [-2.77, 2.69, 34.63], [-0.97, 1.79, 32.54], [-2.77, 2.7, 30.46], [-0.97, 1.82, 28.37], [-2.77, 2.69, 26.33], [-1.87, 4.49, 36.69], [-3.67, 5.39, 34.63], [-1.87, 4.49, 32.54], [-3.67, 5.39, 30.46], [-1.87, 4.49, 28.35], [-3.67, 5.39, 26.35], [0.82, 5.39, 36.69], [-0.97, 6.29, 34.63], [0.83, 5.39, 32.54], [-0.97, 6.28, 30.46], [0.82, 5.37, 28.36], [-0.97, 6.32, 26.32], [-3.67, 9.88, 36.69], [1.72, 7.19, 34.63], [-3.67, 9.89, 32.54], [1.72, 7.19, 30.46], [-3.67, 9.89, 28.4], [1.72, 7.19, 26.35], [-5.47, 6.29, 36.69], [-0.07, 3.59, 34.63], [-5.46, 6.29, 32.54], [-0.07, 3.59, 30.46], [-5.47, 6.3, 28.35], [-0.08, 3.6, 26.26]], "relaxed_positions_A": [[-1.82, 3.6, 6.51], [-1.81, 5.4, 7.46], [-3.61, 5.4, 8.4], [-1.81, 3.6, 9.13], [-3.61, 3.6, 10.1], [-3.6, 5.4, 11.1], [-1.8, 3.6, 11.71], [-1.8, 5.39, 12.72], [-3.6, 5.39, 13.76], [-1.8, 3.6, 14.28], [-3.6, 3.6, 15.32], [-3.6, 5.39, 16.36], [-1.8, 3.6, 16.88], [-1.8, 5.39, 17.92], [-3.6, 5.4, 18.93], [-1.8, 3.61, 19.53], [-3.59, 3.6, 20.53], [-3.67, 5.41, 21.49], [-1.9, 3.59, 22.22], [-1.91, 5.4, 23.14], [-3.71, 5.41, 24.05], [-1.82, 7.2, 6.51], [-1.81, 9.0, 7.46], [-3.61, 9.0, 8.4], [-1.81, 7.2, 9.13], [-3.61, 7.19, 10.1], [-3.6, 8.99, 11.1], [-1.8, 7.19, 11.71], [-1.8, 8.99, 12.72], [-3.6, 8.99, 13.76], [-1.8, 7.19, 14.28], [-3.6, 7.19, 15.32], [-3.6, 8.99, 16.36], [-1.8, 7.19, 16.88], [-1.8, 8.99, 17.92], [-3.6, 9.0, 18.93], [-1.81, 7.21, 19.53], [-3.6, 7.21, 20.53], [-3.67, 9.01, 21.51], [-1.89, 7.21, 22.22], [-1.91, 9.0, 23.16], [-3.7, 8.94, 24.1], [-5.41, 3.6, 6.51], [-5.41, 5.4, 7.46], [-0.02, 1.81, 8.4], [-5.41, 3.6, 9.13], [3.58, 7.19, 10.1], [-0.01, 1.8, 11.1], [-5.4, 3.6, 11.71], [-5.39, 5.39, 12.72], [0.0, 1.8, 13.76], [-5.39, 3.6, 14.28], [0.0, 0.0, 15.32], [0.0, 1.8, 16.36], [-5.39, 3.6, 16.88], [-5.39, 5.39, 17.92], [-0.0, 1.8, 18.94], [-5.4, 3.6, 19.52], [0.01, 0.01, 20.53], [-0.07, 1.81, 21.52], [-5.5, 3.61, 22.22], [-5.51, 5.41, 23.14], [-0.08, 1.85, 24.12], [1.78, 3.6, 6.51], [1.78, 5.4, 7.46], [-0.02, 5.4, 8.4], [1.78, 3.6, 9.13], [-0.02, 3.6, 10.1], [-0.01, 5.4, 11.1], [1.8, 3.6, 11.71], [1.8, 5.39, 12.72], [0.0, 5.39, 13.76], [-5.39, 7.19, 14.28], [0.0, 3.6, 15.32], [0.0, 5.39, 16.36], [-5.39, 7.19, 16.88], [1.8, 5.39, 17.92], [-0.0, 5.4, 18.94], [1.79, 3.61, 19.53], [-0.0, 3.61, 20.54], [-0.09, 5.41, 21.52], [1.7, 3.62, 22.22], [1.67, 5.4, 23.21], [-0.14, 5.36, 24.12], [1.78, 7.2, 6.51], [-1.81, 1.8, 7.46], [-3.61, 1.81, 8.4], [1.78, 7.2, 9.13], [-0.02, 7.19, 10.1], [-0.01, 8.99, 11.1], [1.8, 7.19, 11.71], [-1.8, 1.8, 12.72], [-3.6, 1.8, 13.76], [1.8, 7.19, 14.28], [0.0, 7.19, 15.32], [-3.6, 1.8, 16.36], [1.8, 7.19, 16.88], [-1.8, 1.8, 17.92], [-3.6, 1.81, 18.94], [1.79, 7.2, 19.54], [-0.01, 7.2, 20.54], [-0.08, 9.0, 21.52], [1.69, 7.2, 22.28], [-1.91, 1.81, 23.2], [-3.71, 1.87, 24.11], [-4.57, 3.59, 36.65], [-6.37, 4.49, 34.6], [-4.56, 3.59, 32.51], [-6.36, 4.51, 30.43], [-4.58, 3.6, 28.38], [-6.35, 4.45, 26.3], [-2.77, 7.19, 36.65], [-4.57, 8.09, 34.6], [-2.77, 7.19, 32.51], [-4.56, 8.08, 30.43], [-2.76, 7.18, 28.37], [-4.58, 8.07, 26.28], [-0.07, 8.09, 36.65], [-1.87, 8.99, 34.6], [-0.07, 8.09, 32.51], [-1.87, 8.99, 30.44], [-0.06, 8.08, 28.39], [-1.87, 8.99, 26.38], [-0.97, 1.79, 36.65], [-2.77, 2.69, 34.6], [-0.97, 1.8, 32.51], [-2.77, 2.7, 30.43], [-0.98, 1.81, 28.35], [-2.75, 2.71, 26.29], [-1.87, 4.49, 36.65], [-3.67, 5.39, 34.6], [-1.87, 4.49, 32.51], [-3.67, 5.39, 30.42], [-1.86, 4.48, 28.33], [-3.66, 5.39, 26.35], [0.82, 5.39, 36.65], [-0.97, 6.29, 34.6], [0.83, 5.39, 32.51], [-0.97, 6.27, 30.43], [0.84, 5.38, 28.35], [-0.98, 6.34, 26.29], [-3.67, 9.89, 36.65], [1.72, 7.19, 34.6], [-3.67, 9.89, 32.51], [1.73, 7.19, 30.44], [-3.67, 9.9, 28.39], [1.73, 7.19, 26.31], [-5.47, 6.29, 36.65], [-0.07, 3.59, 34.6], [-5.46, 6.29, 32.51], [-0.07, 3.59, 30.43], [-5.48, 6.31, 28.33], [-0.07, 3.6, 26.21]], "largest_force_eV_per_A": 0.027}, "run_times": ["structure search with the learned potential PET-MAD and D3 (153 atoms): 264 s on 16 vCPUs (AMD EPYC).", "r²SCAN+rVV10 potentials and edges of a bulk crystal in our DFT code (6 atoms): 4 s on 16 vCPUs (AMD EPYC).", "HSE06 band edges of a bulk crystal in our DFT code (6 atoms): 6 s on 16 vCPUs (AMD EPYC).", "r²SCAN+rVV10 relaxation of a slab in our DFT code, 3 runs (48 to 153 atoms): 14 to 641 s each on 16 vCPUs (AMD EPYC, Intel Xeon).", "r²SCAN+rVV10 single point of a slab in our DFT code, 3 runs (48 to 153 atoms): 22 to 293 s each on 16 vCPUs (AMD EPYC, Intel Xeon)."]}